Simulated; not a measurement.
{"series": "Single impacts of Ar on graphite(0001), at 45° from the normal, aimed at point 6 of an evenly scattered sequence", "what_changes": "the impact's energy", "about": "These values are gathered from the members' own records, and the series may have further members that aren't given here. A pair of members is compared in the methods that have both. The methods disagree on it if two put it in opposite orders, each by more than any stated margin, and it's otherwise too close to tell if one is within that margin. Signs are counted likewise. A percentage is null where the mean size is within the margin. Agreement between methods doesn't show that they're right.", "quantities": [{"quantity": "the share of its energy that the projectile takes away, in %", "methods_and_checks": ["Each value is from one trajectory of a neutral atom into a slab at rest, by Born–Oppenheimer dynamics in VASP in the functional that is named. In r²SCAN this method passed our check against measured scattering and trapping of noble gases on graphite, which doesn't test damage or sputtering. The periodic cells are small, which can change what leaves and the damage. Such cells were tested against much larger ones with Ar, on a learned potential. Where either cell lost an atom off its top, both lost as many in about 70%. The counts of broken bonds differed by 28% of their mean. Bonds are judged by distance."], "members": [{"member": "5 eV", "note": "In r²SCAN: The Ar is reflected, and keeps 2.70 eV (53.9% of its energy). Nothing else leaves within 229 fs. No bond is left broken or new. Its own record lists a doubt.", "r²SCAN": 53.9}, {"member": "14 eV", "note": "In r²SCAN: The Ar is reflected, and keeps 6.06 eV (43.3% of its energy). Nothing else leaves within 177 fs. No bond is left broken or new. Its own record lists a doubt.", "r²SCAN": 43.3}]}, {"quantity": "the projectile's greatest depth beneath the host's highest atom, in Å", "methods_and_checks": ["Each value is from one trajectory of a neutral atom into a slab at rest, by Born–Oppenheimer dynamics in VASP in the functional that is named. In r²SCAN this method passed our check against measured scattering and trapping of noble gases on graphite, which doesn't test damage or sputtering."], "members": [{"member": "5 eV", "note": "Its own record lists a doubt.", "r²SCAN": -2.01}, {"member": "14 eV", "note": "Its own record lists a doubt.", "r²SCAN": -1.63}]}, {"quantity": "the greatest kinetic energy of any of the slab's atoms, in eV", "methods_and_checks": ["Each value is from one trajectory of a neutral atom into a slab at rest, by Born–Oppenheimer dynamics in VASP in the functional that is named. In r²SCAN this method passed our check against measured scattering and trapping of noble gases on graphite, which doesn't test damage or sputtering."], "members": [{"member": "5 eV", "note": "Its own record lists a doubt.", "r²SCAN": 0.43}, {"member": "14 eV", "note": "Its own record lists a doubt.", "r²SCAN": 1.24}]}, {"quantity": "the potential energy at the step with the greatest force on the projectile, in eV", "methods_and_checks": ["Single points in VASP on structures from one r²SCAN trajectory for each member, counted from the slab at rest and the projectile far away. All the methods share those structures, and what an impact leaves is partly chance, so their agreement doesn't make a jump between members a trend. No such energy has been checked against a measurement."], "members": [{"member": "5 eV", "note": "Its own record lists a doubt.", "r²SCAN": 1.71, "r²SCAN+rVV10": 1.58, "PBEsol": 1.56, "RPBE": 1.99}, {"member": "14 eV", "note": "Its own record lists a doubt.", "r²SCAN": 4.43, "r²SCAN+rVV10": 4.26, "PBEsol": 4.04, "RPBE": 4.76}], "agreement": {"margin": 0.2, "all methods": {"on_each_member's_sign": {"agree": 2, "disagree": 0}, "on_each_pair's_order": {"agree": 1, "disagree": 0}}, "r²SCAN+rVV10 against r²SCAN": {"on_each_member's_sign": {"agree": 2, "disagree": 0}, "on_each_pair's_order": {"agree": 1, "disagree": 0}, "mean_difference": -0.15, "mean_absolute_difference_as_percent_of_the_mean_size": 4.9, "mean_absolute_difference_in_changes_between_members_as_percent_of_their_mean_size": 1.5}, "PBEsol against r²SCAN": {"on_each_member's_sign": {"agree": 2, "disagree": 0}, "on_each_pair's_order": {"agree": 1, "disagree": 0}, "mean_difference": -0.27, "mean_absolute_difference_as_percent_of_the_mean_size": 8.8, "mean_absolute_difference_in_changes_between_members_as_percent_of_their_mean_size": 8.8}, "RPBE against r²SCAN": {"on_each_member's_sign": {"agree": 2, "disagree": 0}, "on_each_pair's_order": {"agree": 1, "disagree": 0}, "mean_difference": 0.305, "mean_absolute_difference_as_percent_of_the_mean_size": 9.9, "mean_absolute_difference_in_changes_between_members_as_percent_of_their_mean_size": 1.8}}}]}